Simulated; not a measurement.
{"series": "Adsorption of H2S and the thiols, RSH, on Mo(110), with half a layer of O in threefold hollows (2×1), beyond DFT", "what_changes": "the group R", "about": "These values are gathered from the members' own records, and the series may have further members that aren't given here. A pair of members is compared in the methods that have both. The methods disagree on it if two put it in opposite orders, each by more than any stated margin, and it's otherwise too close to tell if one is within that margin. Signs are counted likewise. A percentage is null where the mean size is within the margin. Agreement between methods doesn't show that they're right.", "quantities": [{"quantity": "adsorption energy, in eV", "methods_and_checks": ["Plane-wave PAW DFT, with one adsorbate in a periodic slab's cell. A learned potential proposed the poses, r²SCAN+rVV10 relaxed the best, and the other functionals took its lowest structure, which they relaxed again on metals and left as it was elsewhere, so another form may be lower in them. Each value is for the lowest structure found in which the adsorbate stays whole, counted from the clean slab and the free adsorbate, and is negative for binding. A member that reacted in every start, or in effect in its lowest structure, is missing. Reactions weren't searched for and no barrier was calculated, so a member with no remark on a lower product may be only metastable too. Members can also differ in their cell, as each one's coverage shows, and unlike surfaces in their slab's thickness and in how fully they're ended. The methods beyond DFT are single points on r²SCAN+rVV10's structures. The RPA takes the whole slab and PBEsol's orbitals, and rSE adds renormalised single excitations. A CCSD(T)-corrected value is RPA+rSE's on the slab, or failing that r²SCAN+rVV10's, plus CCSD(T)'s difference from it on a capped cluster."], "members": [{"member": "H2S", "note": "0.9 per nm²; S bonded to the surface's Mo at 2.63 Å; the search also met a lower product of a reaction, at -1.94 eV in r²SCAN+rVV10; in r²SCAN+rVV10 its class is unchecked against measurements; in RPA its class is unchecked against measurements", "RPA": -0.65, "r²SCAN+rVV10": -0.8, "rev-vdW-DF2": -0.74, "vdW-DF2": -0.49, "RPBE": -0.16}, {"member": "EtSH", "note": "0.9 per nm²; S bonded to the surface's Mo at 2.45 Å; the search also met a lower product of a reaction, at -2.38 eV in r²SCAN+rVV10; in r²SCAN+rVV10 its class is unchecked against measurements; in RPA its class is unchecked against measurements", "RPA": -0.96, "r²SCAN+rVV10": -1.23, "rev-vdW-DF2": -1.11, "vdW-DF2": -0.79}], "agreement": {"margin": 0.05, "all methods": {"on_each_member's_sign": {"agree": 2, "disagree": 0}, "on_each_pair's_order": {"agree": 1, "disagree": 0}}, "r²SCAN+rVV10 against RPA": {"on_each_member's_sign": {"agree": 2, "disagree": 0}, "on_each_pair's_order": {"agree": 1, "disagree": 0}, "mean_difference": -0.21, "mean_absolute_difference_as_percent_of_the_mean_size": 26.1, "mean_absolute_difference_in_changes_between_members_as_percent_of_their_mean_size": 38.7}, "rev-vdW-DF2 against RPA": {"on_each_member's_sign": {"agree": 2, "disagree": 0}, "on_each_pair's_order": {"agree": 1, "disagree": 0}, "mean_difference": -0.12, "mean_absolute_difference_as_percent_of_the_mean_size": 14.9, "mean_absolute_difference_in_changes_between_members_as_percent_of_their_mean_size": 19.4}, "vdW-DF2 against RPA": {"on_each_member's_sign": {"agree": 2, "disagree": 0}, "on_each_pair's_order": {"agree": 1, "disagree": 0}, "mean_difference": 0.165, "mean_absolute_difference_as_percent_of_the_mean_size": 20.5, "mean_absolute_difference_in_changes_between_members_as_percent_of_their_mean_size": 3.2}}}]}